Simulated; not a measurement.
{"series": "Wet etching by H₂O₂ with NH₃, as an oxidant, with 3 further water molecules: Si(SiH₃)–H, with H or OH on the centre", "what_changes": "the number of OH groups on the centre", "about": "These values are gathered from the members' own records, and the series may have further members that aren't given here. A pair of members is compared in the methods that have both. The methods disagree on it if two put it in opposite orders, each by more than any stated margin, and it's otherwise too close to tell if one is within that margin. Signs are counted likewise. A percentage is null where the mean size is within the margin. Agreement between methods doesn't show that they're right.", "quantities": [{"quantity": "the free-energy barrier at 25 °C, in kJ/mol, as the largest rise from the separate reactants, their complex or an intermediate", "methods_and_checks": ["Each cluster is a free molecule, whose name gives the bond that breaks after a dash, or as atoms 1 and 2 of its SMILES, and one step's rate isn't a film's etch rate. The functionals' values are def2-TZVPD single points by PySCF 2.15.1, in SMD water unless another continuum is named, on B3LYP-D4's structures, which a learned potential proposed, and with B3LYP-D4's vibrations. Any CCSD(T) is Psi4 1.11's DLPNO, with MP2's correction to the basis limit and ωB97M-V's solvation. The separate reactants are the cluster alone, and the etchant with its waters, each at 1 mol/L but for water, which is pure. Every method's barrier is along the path whose top is the lowest found by ωB97M-V, though it may start from a minimum beside that path, and every method's highest free energy is on that same path, which needn't be the lowest by the other methods. These calculations missed their check against measurements. ωB97M-V's barriers are 13 kJ/mol (17%) off on average for molecules in water, and order 49 of 53 clearly different pairs rightly, but its differences are about as far off as the measured ones are large. Against films' etch rates it's 27 kJ/mol (30%) off for Si, Ge and their compounds, and 44 (54%) too low for metals' oxides. It orders only 24 of 35 clear pairs of films rightly, and wrongly makes nitride faster than silica in dilute HF, and Ge slower than Si in H₂O₂.", "In our oxidations by peroxides, ωB97M-V is on average 14 kJ/mol (about 12% of the barrier) above CCSD(T) at 100 highest saddles whose O–O is over 1.7 Å, by up to 49, but on average level with it at 292 shorter ones. So a barrier with a long O–O is probably too high, and its choice between two mechanisms with unlike O–O lengths is unreliable.", "The products' complex is the lowest oxidised form that was found, which may lie further steps beyond the last saddle.", "The etchant's parts start together, and the cost of bringing them together from a dilute bath is left out."], "members": [{"member": "SiH₂(SiH₃)–H", "note": "Oxidation in several steps. Its zero leaves out the coming together of NH₃ and H₂O₂ from a dilute bath, whose free energy is +3 kJ/mol by ωB97M-V at 1 mol/L, from three waters round each.", "ωB97M-V": 112.7, "PBE0-D3(BJ)": 96.3, "r²SCAN-D4": 66.8, "LC-ωPBE-D3(BJ)": 131.8, "CCSD(T)": 104.8, "ωB97M-V in C-PCM": 115.4}, {"member": "Si(SiH₃)(OH)₂–H", "note": "Oxidation in several steps. Its zero leaves out the coming together of NH₃ and H₂O₂ from a dilute bath, whose free energy is +3 kJ/mol by ωB97M-V at 1 mol/L, from three waters round each.", "ωB97M-V": 76.8, "PBE0-D3(BJ)": 57.4, "LC-ωPBE-D3(BJ)": 96.7, "CCSD(T)": 65.9, "ωB97M-V in C-PCM": 79.7}]}, {"quantity": "the path's highest free energy above the separate reactants at 25 °C, in kJ/mol", "methods_and_checks": ["Each cluster is a free molecule, whose name gives the bond that breaks after a dash, or as atoms 1 and 2 of its SMILES, and one step's rate isn't a film's etch rate. The functionals' values are def2-TZVPD single points by PySCF 2.15.1, in SMD water unless another continuum is named, on B3LYP-D4's structures, which a learned potential proposed, and with B3LYP-D4's vibrations. Any CCSD(T) is Psi4 1.11's DLPNO, with MP2's correction to the basis limit and ωB97M-V's solvation. The separate reactants are the cluster alone, and the etchant with its waters, each at 1 mol/L but for water, which is pure. Every method's barrier is along the path whose top is the lowest found by ωB97M-V, though it may start from a minimum beside that path, and every method's highest free energy is on that same path, which needn't be the lowest by the other methods. These calculations missed their check against measurements. ωB97M-V's barriers are 13 kJ/mol (17%) off on average for molecules in water, and order 49 of 53 clearly different pairs rightly, but its differences are about as far off as the measured ones are large. Against films' etch rates it's 27 kJ/mol (30%) off for Si, Ge and their compounds, and 44 (54%) too low for metals' oxides. It orders only 24 of 35 clear pairs of films rightly, and wrongly makes nitride faster than silica in dilute HF, and Ge slower than Si in H₂O₂.", "In our oxidations by peroxides, ωB97M-V is on average 14 kJ/mol (about 12% of the barrier) above CCSD(T) at 100 highest saddles whose O–O is over 1.7 Å, by up to 49, but on average level with it at 292 shorter ones. So a barrier with a long O–O is probably too high, and its choice between two mechanisms with unlike O–O lengths is unreliable.", "The products' complex is the lowest oxidised form that was found, which may lie further steps beyond the last saddle.", "The etchant's parts start together, and the cost of bringing them together from a dilute bath is left out."], "members": [{"member": "SiH₂(SiH₃)–H", "ωB97M-V": 112.7, "PBE0-D3(BJ)": 96.3, "r²SCAN-D4": 66.8, "LC-ωPBE-D3(BJ)": 131.8, "CCSD(T)": 104.8, "ωB97M-V in C-PCM": 115.4}, {"member": "Si(SiH₃)(OH)₂–H", "ωB97M-V": 76.8, "PBE0-D3(BJ)": 57.4, "LC-ωPBE-D3(BJ)": 96.7, "CCSD(T)": 65.9, "ωB97M-V in C-PCM": 79.7}]}]}